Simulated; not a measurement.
{"formula": "V6MnAl", "space_group": "Pm-3", "property": "orbital make-up of the electronic states", "method": {"name": "r²SCAN, with Löwdin's projections of the states", "program": "our DFT code", "known_error": "In our tests on 61 crystals, our DFT code and VASP agreed within 0.05 eV on a centre and 1 point on a share nine times in ten, but another choice of orbitals often changes a share by 10 to 60% of itself, and typically moves a centre by 0.1 eV, or by 0.3 for an early metal's d and 0.7 for a metal's p."}, "notes": ["Our DFT code projects the states on free atoms' orbitals, made orthogonal by Löwdin's method, and our own script averages over energy, so counts and shares are approximate.", "A shell's centre is the mean energy of the middle 80% of its filled states, over all its element's atoms, and its marks are the means around their 10% and 90% points. Its count includes its share of the bonds, so a formally empty shell has one too.", "Energies are from the Fermi level, and states are counted down to −12 eV, or −17 for V 3d and Al 3p. A shell may have gaps between its marks, so its centre is a mean and needn't be a level. Weight in a distant band can pull a mark far out, and the centre too.", "Densities of states are of both spins, and are converged to about 5%, except beside narrow peaks and in dips. Those at the Fermi level are averaged over about 0.1 eV, so beside a steep edge they take in its tail.", "The rest of the states lies in shells that aren't named, such as most elements' outer s, or in no orbital, as between the atoms. Most metals' empty p shells aren't projected on, so their neighbours' counts and shares take in part of that weight.", "The remaining notes are on the crystal's structure and ground state.", "r²SCAN can give a metal moments that are too large, or that the real one lacks, and can choose the wrong order."], "structure": {"cell": {"a": 4.74}, "sites": [["V", "6f", 0.2442, 0, 0.5], ["Mn", "1a", 0, 0, 0], ["Al", "1b", 0.5, 0.5, 0.5]], "relaxed_in": "r²SCAN", "starting_structure": "a guess, made by putting other elements into a known structure and scaling its cell"}, "values": {"filled_shells": {"V 3d": {"electrons_per_atom": 4.0, "centre_eV": -1.55, "lower_mark_eV": -3.4, "upper_mark_eV": -0.4}, "Mn 3d": {"electrons_per_atom": 5.7, "centre_eV": -2.5, "lower_mark_eV": -3.5, "upper_mark_eV": -0.9}, "Al 3p": {"electrons_per_atom": 2.6, "centre_eV": -2.81, "lower_mark_eV": -4.8, "upper_mark_eV": -1.1}}, "states_at_the_fermi_level_per_eV_per_atom": 0.49, "mean_states_per_eV_per_atom_in_ranges_from_the_fermi_level": {"−1.5 to 0 eV": 1.32, "−0.3 to 0 eV": 0.63, "0 to 0.3 eV": 0.68, "0 to 1.5 eV": 0.91}, "shares_at_the_fermi_level_percent": {"V 3d": 81, "Mn 3d": 9, "Al 3p": 2, "the rest": 9}, "states_at_the_fermi_level_per_eV_per_atom_of_its_element": {"V 3d": 0.53, "Mn 3d": 0.33, "Al 3p": 0.064}}, "ground_state": {"method": "r²SCAN", "program": "our DFT code", "energy_above_hull_meV_per_atom": 54, "magnetic_order": "ferrimagnetic"}, "notes_on_the_results": {"notes": ["Within 1.5 eV of the Fermi level the density of states, per eV and atom and averaged over about 0.1 eV, is highest (1.65) at −1.15 eV. It stays above half of that from −1.98 to −0.23 eV, which reaches beyond those 1.5 eV. Within 1.5 eV of the Fermi level it is lowest (0.46) at −0.05 eV."]}, "run_times": {"this_property": ["Our DFT code, r²SCAN single point with density of states (8 atoms, 8×8×8 k-mesh, 14×14×14 k-mesh for the density of states, spin-polarised): 11 s on 16 vCPUs (AMD EPYC)."]}}